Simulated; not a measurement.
{"formula": "Ti4MoRh3", "space_group": "I4/mmm", "property": "orbital make-up of the electronic states", "method": {"name": "r²SCAN, with Löwdin's projections of the states", "program": "our DFT code", "known_error": "In our tests on 61 crystals, our DFT code and VASP agreed within 0.05 eV on a centre and 1 point on a share nine times in ten, but another choice of orbitals often changes a share by 10 to 60% of itself, and typically moves a centre by 0.1 eV, or by 0.3 for an early metal's d and 0.7 for a metal's p."}, "notes": ["Our DFT code projects the states on free atoms' orbitals, made orthogonal by Löwdin's method, and our own script averages over energy, so counts and shares are approximate.", "A shell's centre is the mean energy of the middle 80% of its filled states, over all its element's atoms, and its marks are the means around their 10% and 90% points. Its count includes its share of the bonds, so a formally empty shell has one too.", "Energies are from the Fermi level, and states are counted down to −12 eV, or −17 for Ti 3d and Mo 4d. A shell may have gaps between its marks, so its centre is a mean and needn't be a level. Weight in a distant band can pull a mark far out, and the centre too.", "Densities of states are of both spins, and are converged to about 5%, except beside narrow peaks and in dips. Those at the Fermi level are averaged over about 0.1 eV, so beside a steep edge they take in its tail.", "The rest of the states lies in shells that aren't named, such as most elements' outer s, or in no orbital, as between the atoms. Most metals' empty p shells aren't projected on, so their neighbours' counts and shares take in part of that weight."], "structure": {"cell": {"a": 4.394, "c": 12.301}, "sites": [["Ti", "8g", 0, 0.5, 0.1239], ["Mo", "2a", 0, 0, 0], ["Rh", "2b", 0, 0, 0.5], ["Rh", "4e", 0, 0, 0.2526]], "relaxed_in": "r²SCAN", "starting_structure": "a guess, made by putting other elements into another crystal's structure, and relaxing or resizing it with learned potentials"}, "values": {"filled_shells": {"Ti 3d": {"electrons_per_atom": 2.8, "centre_eV": -2.61, "lower_mark_eV": -4.7, "upper_mark_eV": -0.8}, "Mo 4d": {"electrons_per_atom": 5.6, "centre_eV": -2.15, "lower_mark_eV": -4.4, "upper_mark_eV": -1.1}, "Rh 4d": {"electrons_per_atom": 8.3, "centre_eV": -3.64, "lower_mark_eV": -4.9, "upper_mark_eV": -1.9}}, "states_at_the_fermi_level_per_eV_per_atom": 0.55, "mean_states_per_eV_per_atom_in_ranges_from_the_fermi_level": {"−1.5 to 0 eV": 0.63, "−0.3 to 0 eV": 0.41, "0 to 0.3 eV": 0.78, "0 to 1.5 eV": 1.47}, "shares_at_the_fermi_level_percent": {"Ti 3d": 52, "Rh 4d": 29, "Mo 4d": 5, "the rest": 14}, "states_at_the_fermi_level_per_eV_per_atom_of_its_element": {"Ti 3d": 0.58, "Mo 4d": 0.22, "Rh 4d": 0.43}}, "ground_state": {"method": "r²SCAN", "program": "our DFT code", "energy_above_hull_meV_per_atom": 0, "magnetic_order": "none"}, "notes_on_the_results": {"notes": ["Within 1.5 eV of the Fermi level the density of states, per eV and atom and averaged over about 0.1 eV, is highest (1.78) at +0.65 eV. Within 1.5 eV of the Fermi level it is lowest (0.27) at −0.30 eV."]}, "run_times": {"this_property": ["Our DFT code, r²SCAN single point with density of states (8 atoms, 9×9×9 k-mesh, 16×16×16 k-mesh for the density of states): 22 s on 16 vCPUs (AMD EPYC)."]}}